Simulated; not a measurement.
{"formula": "Cs2LuP2S7", "space_group": "C2", "property": "orbital make-up of the electronic states", "method": {"name": "r²SCAN+rVV10, with Löwdin's projections of the states", "program": "our DFT code", "known_error": "In our tests on 61 crystals, our DFT code and VASP agreed within 0.05 eV on a centre and 1 point on a share nine times in ten, but another choice of orbitals often changes a share by 10 to 60% of itself, and typically moves a centre by 0.1 eV, or by 0.3 for an early metal's d and 0.7 for a metal's p."}, "notes": ["Our DFT code projects the states on free atoms' orbitals, made orthogonal by Löwdin's method, and our own script averages over energy, so counts and shares are approximate.", "A shell's centre is the mean energy of the middle 80% of its filled states, over all its element's atoms, and its marks are the means around their 10% and 90% points. Its count includes its share of the bonds, so a formally empty shell has one too.", "Energies are from the valence-band top, and states are counted down to −12 eV, or −17 for Cs 5p, Lu 5d, P 3p and S 3p. A shell may have gaps between its marks, so its centre is a mean and needn't be a level. Weight in a distant band can pull a mark far out, and the centre too.", "The shares of the highest filled and the lowest empty state are means over any states that are degenerate with them. Those within 0.3 eV can differ, since a flatter band nearby can outweigh that state.", "The rest of the states lies in shells that aren't named, such as most elements' outer s, or in no orbital, as between the atoms. Most metals' empty p shells aren't projected on, so their neighbours' counts and shares take in part of that weight.", "The empty d shell of Cs isn't projected on, so the other atoms' shares take in part of that weight.", "The d shell of Lu is wide enough to take in part of the neighbours' states, so its weight in the filled states can be too high.", "r²SCAN puts Lu's filled 4f levels too high, so their centre is too shallow.", "These states are calculated without spin–orbit coupling, which would split Cs 5p and Lu 4f.", "The remaining notes are on the crystal's structure and ground state.", "The gap in r²SCAN+rVV10 is typically 20 to 30% too narrow, by our tests."], "values": {"filled_shells": {"Cs 5p": {"electrons_per_atom": 6.0, "centre_eV": -7.42, "lower_mark_eV": -8.0, "upper_mark_eV": -6.7}, "Lu 5d": {"electrons_per_atom": 1.8, "centre_eV": null, "lower_mark_eV": null, "upper_mark_eV": -0.9}, "Lu 4f": {"electrons_per_atom": 14.0, "centre_eV": -4.17, "lower_mark_eV": -4.2, "upper_mark_eV": -4.1}, "P 3p": {"electrons_per_atom": 2.9, "centre_eV": null, "lower_mark_eV": null, "upper_mark_eV": -3.4}, "S 3p": {"electrons_per_atom": 4.7, "centre_eV": -2.16, "lower_mark_eV": -5.7, "upper_mark_eV": -0.5}}, "shares_within_0.3_eV_of_the_valence_band_top_percent": {"S 3p": 94, "P 3p": 1, "Lu 5d": 1, "the rest": 4}, "shares_within_0.3_eV_of_the_conduction_band_bottom_percent": {"S 3p": 36, "Lu 5d": 24, "P 3p": 4, "the rest": 37}, "shares_of_the_highest_filled_state_percent": {"S 3p": 98, "the rest": 2}, "shares_of_the_lowest_empty_state_percent": {"S 3p": 36, "Lu 5d": 23, "P 3p": 3, "the rest": 38}}, "structure": {"cell": {"a": 20.744, "b": 6.805, "c": 9.606, "beta": 110.36}, "sites": [["Cs", "4c", 0.03, 0, 0.2655], ["Cs", "4c", 0.2079, 0.4961, 0.3514], ["Lu", "4c", 0.1586, 0.5187, 0.8448], ["P", "4c", 0.0518, 0.5012, 0.4886], ["P", "4c", 0.1649, 0.9806, 0.0417], ["S", "4c", 0.0329, 0.4983, 0.2712], ["S", "4c", 0.1028, 0.2658, 0.6086], ["S", "4c", 0.1007, 0.7455, 0.6008], ["S", "4c", 0.1019, 0.7428, 0.0124], ["S", "4c", 0.109, 0.2336, 0.9937], ["S", "4c", 0.2251, 0.9234, 0.9165], ["S", "4c", 0.2332, 0.9932, 0.2559]], "relaxed_in": "r²SCAN+rVV10", "starting_structure": "a guess, made by putting other elements into another crystal's structure, and relaxing or resizing it with learned potentials"}, "ground_state": {"method": "r²SCAN+rVV10", "program": "our DFT code", "energy_above_hull_meV_per_atom": 0, "magnetic_order": "none"}, "notes_on_the_results": {"notes": ["Part of Lu 5d lies far down, among the s bands, which pull its lower mark down to −12.8 eV, and can pull its centre too, which comes out at −3.78 eV, so neither is given as a value.", "Part of P 3p lies far down, among the s bands, which pull its lower mark down to −12.8 eV, and can pull its centre too, which comes out at −7.30 eV, so neither is given as a value.", "The highest energy at which Cs 5p holds most of the states is −6.73 eV, and the next band begins 1.25 eV above that."]}, "run_times": {"this_property": ["Our DFT code, r²SCAN+rVV10 single point with density of states (24 atoms, 48 k-points, 486-point k-mesh for the density of states): 5.5 min on 16 vCPUs (Intel Xeon)."]}}